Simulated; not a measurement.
{"series": "Adsorption of compounds of W on amorphous HfO₂ with 6.7 F per nm²", "what_changes": "the ligands", "about": "These values are gathered from the members' own records, and the series may have further members that aren't given here. A pair of members is compared in the methods that have both. The methods disagree on it if two put it in opposite orders, each by more than any stated margin, and it's otherwise too close to tell if one is within that margin. Signs are counted likewise. A percentage is null where the mean size is within the margin. Agreement between methods doesn't show that they're right.", "quantities": [{"quantity": "adsorption energy, in eV", "methods_and_checks": ["Plane-wave PAW DFT, with one adsorbate in a periodic slab's cell. A learned potential proposed the poses, r²SCAN+rVV10 relaxed the best, and the other functionals took its lowest structure, which they relaxed again on metals and left as it was elsewhere, so another form may be lower in them. Each value is for the lowest structure found in which the adsorbate stays whole, counted from the clean slab and the free adsorbate, and is negative for binding. A member that reacted in every start, or in effect in its lowest structure, is missing. Reactions weren't searched for and no barrier was calculated, so a member with no remark on a lower product may be only metastable too. Members can also differ in their cell, as each one's coverage shows, and unlike surfaces in their slab's thickness and in how fully they're ended."], "members": [{"member": "WCl5", "note": "0.8 per nm²; W bonded to the surface's O at 1.79 Å, with 3 Hf–O and 1 Hf–F bonds of the slab opened, reaching below the outermost atoms; counted from a metastable form of the clean slab; its class is unchecked against measurements", "r²SCAN+rVV10": -2.17, "rev-vdW-DF2": -1.57, "RPBE-D3": -1.22, "HSE06-D3": -2.29, "ωB97M-V": -2.37}, {"member": "WF6", "note": "0.8 per nm²; W bonded to the surface's O at 1.80 Å, with 3 Hf–O and 1 Hf–F bonds of the slab opened, reaching below the outermost atoms; counted from a metastable form of the clean slab; its class is unchecked against measurements", "r²SCAN+rVV10": -1.71, "rev-vdW-DF2": -1.0, "RPBE-D3": -0.38, "HSE06-D3": -1.45, "ωB97M-V": -1.71}, {"member": "W(CO)6", "note": "0.8 per nm²; O bonded to the surface's Hf at 2.38 Å; counted from a metastable form of the clean slab; its class is unchecked against measurements", "r²SCAN+rVV10": -1.0, "rev-vdW-DF2": -0.72, "RPBE-D3": -0.67, "HSE06-D3": -1.03, "ωB97M-V": -0.98}], "agreement": {"margin": 0.05, "all methods": {"on_each_member's_sign": {"agree": 3, "disagree": 0}, "on_each_pair's_order": {"agree": 2, "disagree": 1}}, "rev-vdW-DF2 against r²SCAN+rVV10": {"on_each_member's_sign": {"agree": 3, "disagree": 0}, "on_each_pair's_order": {"agree": 3, "disagree": 0}, "mean_difference": 0.53, "mean_absolute_difference_as_percent_of_the_mean_size": 32.6, "mean_absolute_difference_in_changes_between_members_as_percent_of_their_mean_size": 36.8}, "RPBE-D3 against r²SCAN+rVV10": {"on_each_member's_sign": {"agree": 3, "disagree": 0}, "on_each_pair's_order": {"agree": 2, "disagree": 1}, "mean_difference": 0.87, "mean_absolute_difference_as_percent_of_the_mean_size": 53.5, "mean_absolute_difference_in_changes_between_members_as_percent_of_their_mean_size": 85.5}, "HSE06-D3 against r²SCAN+rVV10": {"on_each_member's_sign": {"agree": 3, "disagree": 0}, "on_each_pair's_order": {"agree": 3, "disagree": 0}, "mean_difference": 0.0367, "mean_absolute_difference_as_percent_of_the_mean_size": 8.4, "mean_absolute_difference_in_changes_between_members_as_percent_of_their_mean_size": 32.5}, "ωB97M-V against r²SCAN+rVV10": {"on_each_member's_sign": {"agree": 3, "disagree": 0}, "on_each_pair's_order": {"agree": 3, "disagree": 0}, "mean_difference": -0.06, "mean_absolute_difference_as_percent_of_the_mean_size": 4.5, "mean_absolute_difference_in_changes_between_members_as_percent_of_their_mean_size": 18.8}}}]}